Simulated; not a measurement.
{"property": "local vibrational modes of a defect", "host": "wurtzite GaN", "formula": "GaN", "defect": "N on a site of Ga", "symbol": "N_Ga", "charge": "+2", "space_group_of_the_host": "P6_3mc", "series": ["Local modes of an atom on a site of Ga in wurtzite GaN", "Local modes of N_Ga in wurtzite GaN, by charge", "Local modes of N_Ga(+2) across hosts"], "method": "Every value is calculated by DFT, and not measured, in the plane-wave PAW program VASP 6.6.1, and is in the meta-GGA r²SCAN unless it's under another method's name. The cell has 72 sites, on the lattice of r²SCAN in our DFT code, with one mean-value k-point, a cutoff of 500 eV and the PAW files Ga_d_GW and N_GW_new. Its charge has a uniform background, and its forces no correction for that. Each run began with a rough one in PBEsol, from neutral atoms, whose mismatch in charge can set off a BRMIX warning there. The form and spin that it starts from were the lowest at this charge in HSE06, in a search of many sites, shapes and spins in our DFT code, in which this charge is stable for some Fermi levels. That leaves out states whose carrier spreads into the host's bands. Such a search misses a lower form in about 4% of cases. r²SCAN relaxed that start, and moved the light atom (N#1) by ±0.02 Å along three axes. The other force constants began as the perfect supercell's in r²SCAN, with guessed springs for new bonds. Those that a local mode needs were then calculated, by further moves along it, until at least 95% of it lay along calculated moves. That analysis is by our own code. To compare methods, the screened hybrid HSE06 and the GGAs PBEsol and RPBE were each set to relax the defect in that cell, and to move it there along the highest of those modes, up to three (only the highest of a degenerate set), allowing for a small change in their shape. All keep that one lattice. Each method's own would change its values. There is no dispersion term, spin–orbit coupling, temperature or zero-point expansion of the lattice.", "lab_check": "For modes of heavier atoms, r²SCAN passed a check against 45 measured lines in semiconductors, with none in an oxide. It found no mode for one. Its harmonic values of the rest were 2.0% off on average and 9% at worst, and its changes between defects in one host were 8% off, with the right sign in 269 of the 270 that were over 3%. HSE06 was about 2% off, and PBEsol and RPBE 3 to 4% too low. Over both H and heavier atoms, 45 isotope shifts were 4.6% off. Most of the measured lines were read in abstracts, reviews and tables, and no mode in a gap of the host's bands was among them.", "known_error": "In 95 defects in oxides, nitrides and other crystals with wide gaps, a cell of about twice this size changed local modes by 0.5% on average and 2.6% at most, but for one that relaxed otherwise. A 2×2×2 k-mesh changed those of about 120 defects by 0.2% on average and 3% at most. Harder PAW files at 950 eV changed 115 defects' modes by 0.5% on average and 7% at most. Moving every atom changed three defects' by at most 0.2%. A mode near a band's edge can count as local in one cell and not in another, and one can be missed if it's weakly localised, above all in a gap, or if it lies mostly on a displaced neighbour. Under 1,000 cm⁻¹ HSE06's values, which come from its forces, are now and then rough. ", "definitions": "A local mode here lies outside the perfect crystal's phonon bands (over 1% above their top, or in a gap and 2.5% clear of them), and has at least 30% of its kinetic energy on the light atoms and their neighbours. The defect's other atoms may have modes of their own, which are given apart, and only where they were calculated and lie over 2% above the bands. The point group is that of the atoms within about 3 Å of the defect, to 0.05 Å. Modes that it makes degenerate are given as one, at their mean, since the cell's shape and its k-points can split them, and can lower the point group too. Wavenumbers are harmonic unless they're called anharmonic, and are for each element's commonest isotope. Whether a mode shows in infrared absorption or Raman scattering isn't calculated. A light atom's force constants and own wavenumbers are with every other atom held, along its three principal axes, and aren't lines of a spectrum. Its quartiles are those of the wavenumbers among which its kinetic energy along that axis is shared once all atoms move. Inside the host's bands these are rough, since they rest mostly on the perfect crystal's force constants, and are no sharp lines. A small v is a vacancy.", "structure_in_r²SCAN": {"shape": "One N lies 0.65 Å from a 4-fold site of Ga, with 3 N at 1.31 to 1.41 Å. Of the host's other atoms, these have drawn apart: Ga–N from 1.95 to 2.76 Å.", "point_group": "Cs", "atoms_Å": {"N#1": "0.000 0.000 0.000", "N#2": "0.213 0.124 1.282", "N#3": "0.365 -1.189 -0.654", "N#4": "-0.848 0.913 -0.655", "Ga#5": "3.710 0.367 -0.193", "N#6": "2.231 1.301 -0.831", "Ga#7": "2.158 3.050 -0.192"}, "largest_force_left_eV/Å": 0.007}, "electrons_in_r²SCAN": {"net_spin_μB": 0, "least_gap_within_one_spin_at_the_k_point_eV": 0.96, "energies_of_other_net_spins_above_it_unrelaxed_eV": {"2 μB": 1.22}}, "top_of_the_host's_phonon_bands_in_r²SCAN": "742 cm⁻¹, from the force constants of a perfect cell of 156 sites. Those lack the long-range field of the longest longitudinal optical waves, which may lie higher, or in a gap. Without that field a gap among the optical bands can also close, and a mode in it then isn't listed.", "local_modes": [{"r²SCAN_wavenumber_cm⁻¹": 1153, "degeneracy": 1, "lies": "55% above the host's phonon bands", "motion": "It mainly stretches N#2–N#1.", "shares_of_its_kinetic_energy": {"N#1": 0.61, "N#2": 0.35}, "moves_for_a_longest_of_1": {"N#1": "-0.21 -0.12 -0.97", "N#2": "0.11 0.06 0.74", "N#3": "0.07 -0.09 0.09", "N#4": "-0.04 0.10 0.09"}, "changes_of_bonds_with_those_moves": {"N#1–N#2": 1.75, "N#1–N#3": -0.45, "N#1–N#4": -0.45}, "direction_of_N#1's_move": "14° from the c axis", "isotopes_in_r²SCAN": [{"change": "¹⁵N in place of ¹⁴N at N#1", "wavenumber_cm⁻¹": 1130, "shift_cm⁻¹": -23.4}, {"change": "¹⁵N in place of ¹⁴N at N#2", "wavenumber_cm⁻¹": 1140, "shift_cm⁻¹": -13.0}], "by_method_cm⁻¹": {"r²SCAN": 1153, "HSE06": 1275, "PBEsol": 1145, "RPBE": 872}, "methods'_range_as_%_of_their_mean": 36.3}, {"r²SCAN_wavenumber_cm⁻¹": 920, "degeneracy": 1, "lies": "24% above the host's phonon bands", "shares_of_its_kinetic_energy": {"N#1": 0.66, "N#2": 0.2, "N#3": 0.04, "N#4": 0.04}, "moves_for_a_longest_of_1": {"N#1": "-0.50 0.87 0.00", "N#2": "0.27 -0.48 0.01", "N#3": "0.15 -0.18 0.10", "N#4": "0.06 -0.22 -0.11", "N#6": "0.03 -0.05 0.00"}, "changes_of_bonds_with_those_moves": {"N#1–N#3": 1.01, "N#1–N#4": -0.99}, "direction_of_N#1's_move": "90° from the c axis", "isotopes_in_r²SCAN": [{"change": "¹⁵N in place of ¹⁴N at N#1", "wavenumber_cm⁻¹": 900, "shift_cm⁻¹": -20.2}, {"change": "¹⁵N in place of ¹⁴N at N#2", "wavenumber_cm⁻¹": 915, "shift_cm⁻¹": -5.9}], "by_method_cm⁻¹": {"r²SCAN": 920, "HSE06": 975, "PBEsol": 919, "RPBE": 851}, "methods'_range_as_%_of_their_mean": 13.5}, {"r²SCAN_wavenumber_cm⁻¹": 863, "degeneracy": 1, "lies": "16% above the host's phonon bands", "shares_of_its_kinetic_energy": {"N#3": 0.3, "N#4": 0.29, "N#2": 0.25, "N#1": 0.14}, "moves_for_a_longest_of_1": {"N#1": "-0.13 -0.09 0.67", "N#2": "0.22 0.15 0.87", "N#3": "0.19 -0.50 -0.85", "N#4": "-0.33 0.41 -0.82", "N#6": "-0.01 -0.01 -0.08"}, "changes_of_bonds_with_those_moves": {"N#1–N#2": 0.28, "N#1–N#3": 1.13, "N#1–N#4": 1.14}, "isotopes_in_r²SCAN": [{"change": "¹⁵N in place of ¹⁴N at N#1", "wavenumber_cm⁻¹": 859, "shift_cm⁻¹": -4.3}], "by_method_cm⁻¹": {"r²SCAN": 863, "HSE06": 918, "PBEsol": 861, "RPBE": 769}, "methods'_range_as_%_of_their_mean": 17.5}, {"r²SCAN_wavenumber_cm⁻¹": 484, "degeneracy": 1, "lies": "in the gap between the host's phonon bands, from 342 to 538 cm⁻¹", "motion": "It's mostly a motion of other atoms, with under a tenth of its kinetic energy on N#1.", "shares_of_its_kinetic_energy": {"N#4": 0.32, "N#3": 0.31, "N#2": 0.27, "N#1": 0.02}, "moves_for_a_longest_of_1": {"N#1": "0.14 -0.21 0.00", "N#2": "0.45 -0.81 0.01", "N#3": "0.26 0.55 -0.79", "N#4": "-0.60 0.05 0.80"}, "changes_of_bonds_with_those_moves": {"N#1–N#3": -0.24, "N#1–N#4": 0.25}, "isotopes_in_r²SCAN": [{"change": "¹⁵N in place of ¹⁴N at N#1", "wavenumber_cm⁻¹": 484, "shift_cm⁻¹": -0.4}]}, {"r²SCAN_wavenumber_cm⁻¹": 442, "degeneracy": 1, "lies": "in the gap between the host's phonon bands, from 342 to 538 cm⁻¹", "motion": "It's mostly a motion of other atoms, with under a tenth of its kinetic energy on N#1.", "shares_of_its_kinetic_energy": {"N#4": 0.41, "N#3": 0.4, "N#2": 0.11}, "moves_for_a_longest_of_1": {"N#1": "-0.01 0.06 0.00", "N#2": "-0.27 0.45 0.00", "N#3": "0.88 0.38 0.26", "N#4": "-0.79 -0.56 -0.26"}, "changes_of_bonds_with_those_moves": {"N#1–N#3": -0.17, "N#1–N#4": 0.19}}, {"r²SCAN_wavenumber_cm⁻¹": 427, "degeneracy": 1, "lies": "in the gap between the host's phonon bands, from 342 to 538 cm⁻¹", "motion": "It's mostly a motion of other atoms, with under a tenth of its kinetic energy on N#1.", "shares_of_its_kinetic_energy": {"N#6": 0.28, "N#2": 0.16, "N#4": 0.15, "N#3": 0.15, "Ga#5": 0.06, "Ga#7": 0.06}, "moves_for_a_longest_of_1": {"N#1": "-0.11 -0.07 0.02", "N#2": "0.66 0.35 -0.16", "N#3": "-0.63 -0.36 0.09", "N#4": "-0.64 -0.35 0.12", "Ga#5": "0.19 -0.09 0.05", "N#6": "-0.82 -0.48 0.32", "Ga#7": "0.01 0.20 0.04"}}, {"r²SCAN_wavenumber_cm⁻¹": 417, "degeneracy": 1, "lies": "in the gap between the host's phonon bands, from 342 to 538 cm⁻¹", "motion": "It's mostly a motion of other atoms, with under a tenth of its kinetic energy on N#1.", "shares_of_its_kinetic_energy": {"N#6": 0.3, "N#2": 0.2, "N#1": 0.1, "N#4": 0.09, "N#3": 0.08, "Ga#7": 0.05, "Ga#5": 0.04}, "moves_for_a_longest_of_1": {"N#1": "0.49 0.28 -0.06", "N#2": "-0.68 -0.39 0.23", "N#3": "0.51 0.13 -0.06", "N#4": "0.38 0.37 -0.06", "Ga#5": "0.16 -0.05 0.05", "N#6": "-0.80 -0.47 0.37", "Ga#7": "0.04 0.16 0.04"}, "changes_of_bonds_with_those_moves": {"N#1–N#3": 0.13, "N#1–N#4": 0.12}, "isotopes_in_r²SCAN": [{"change": "¹⁵N in place of ¹⁴N at N#1", "wavenumber_cm⁻¹": 416, "shift_cm⁻¹": -1.4}]}], "light_atoms_in_r²SCAN": [{"atom": "N#1", "neighbours_Å": {"N#2": 1.305, "N#3": 1.405, "N#4": 1.408}, "principal_axes": [{"axis": "0.18 0.11 0.98", "force_constant_eV/Å²": 48.2, "own_wavenumber_cm⁻¹": 968, "quartiles_cm⁻¹": [660, 1150, 1150]}, {"axis": "-0.50 0.87 0.00", "force_constant_eV/Å²": 32.6, "own_wavenumber_cm⁻¹": 796, "quartiles_cm⁻¹": [620, 920, 920]}, {"axis": "0.85 0.48 -0.21", "force_constant_eV/Å²": 14.0, "own_wavenumber_cm⁻¹": 522, "quartiles_cm⁻¹": [350, 570, 630]}]}], "bonds_by_method_Å": {"N#1–N#2": {"r²SCAN": 1.305, "HSE06": 1.284, "PBEsol": 1.314, "RPBE": 1.401}}, "host_crystal": {"primitive_cell_Å": ["3.1839 0.0000 0.0000", "-1.5920 2.7574 0.0000", "0.0000 0.0000 5.1846"], "supercell_matrices": {"72 sites": [[-2, 1, 1], [2, -1, 1], [3, 3, 1]]}}, "run_times": ["r²SCAN relaxation, force constants and local modes, in VASP, in the small cell (72 atoms): 5,728 s on 16 vCPUs (Intel Xeon).", "HSE06 relaxation and displacements, in VASP, in the small cell (72 atoms): 2,935 s on 32 vCPUs (AMD EPYC).", "PBEsol relaxation and displacements, in VASP, in the small cell (72 atoms): 496 s on 16 vCPUs (AMD EPYC).", "RPBE relaxation and displacements, in VASP, in the small cell (72 atoms): 999 s on 16 vCPUs (AMD EPYC).", "r²SCAN single point at another spin, in VASP, in the small cell (72 atoms): 205 s on 16 vCPUs (AMD EPYC)."]}